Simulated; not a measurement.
{"reaction": "In(CH3)3 + CH3 → In(CH2)(CH3)2 + CH4", "what": "Abstraction in the gas: CH3 takes H from C.", "about": "One reaction of two uncharged molecules in the gas. The first is a precursor for atomic layer or chemical vapour deposition, a fragment of one or the product of its earlier exchanges, and the other a co-reactant, etchant, by-product or radical that it may meet. Such reactions run where doses overlap, and are only analogues of those on a surface. The reaction was listed by rule, so the same pair may react faster in another way, and its molecules may never have been made. Each is taken as a monomer, though some, such as BH3 and many of Al's, dimerise. Formulas show which atoms are joined, and no multiple bonds.", "method": {"program": "PySCF 2.15.1, in Gaussian basis sets with density fitting. Elements beyond Kr have scalar-relativistic core potentials, and lighter ones no relativity.", "search": "The learned potential OrbMol-v2 searched each molecule's shapes, conformers and spins. It sought the path from random guesses with the bonds half made, and by drawing the free molecules together, and followed each saddle down on both sides. Isomers of one complex are taken to interconvert freely.", "structures": "The lowest few forms of each molecule and the lowest path's saddles were relaxed in ωB97X-D3(BJ), in def2-TZVP with def2-SVP on C and H. So were that path's intermediates, and the reactants' complex and the deepest one where the potential binds them by over 34 kJ/mol, in one whole spin. That functional also gave the harmonic vibrations (by finite differences), the dipoles, the Mayer bond orders and the Hirshfeld charges, whose free atoms are spherical, spin-restricted Hartree–Fock ones.", "energies": "Single points on those structures in def2-TZVPD, with no counterpoise correction. ωB97M-V is the main method, and each molecule has the spin that is lowest in it. Open shells are unrestricted, and so is a singlet saddle, pair's complex or molecule with a partly filled d shell, where ωB97X-D3(BJ) finds that lower. Those states were tested for stability only in that functional, from which the others start. The d⁰ molecules of Cr, Ru and Os were tested too, unless a doubt says otherwise, but are taken as open shells only where all four functionals prefer that by 8 kJ/mol or more, since exact exchange favours it. Other singlet molecules are restricted and untested. r²SCAN has no exact exchange, and usually puts barriers too low. Spin–orbit coupling is left out, but for the levels of free O, OH and halogen atoms, which are from separate first-order PBE0 runs in our DFT code.", "CCSD(T)": "On restricted Hartree–Fock orbitals with a frozen core, in def2-TZVPP, plus MP2's change on going to def2-QZVPP. It isn't extrapolated to a complete basis. Transition metals' outer s and p shells, and the d shells of Ga to Br and In to I, are correlated in these valence bases with no counterpoise correction, which overbinds their saddles and complexes (by up to 26 kJ/mol, or 39%, in a few tests in MP2).", "thermal_terms": "Ideal gases at 1 bar, of rigid rotors with unscaled harmonic vibrations, each in one conformer. The entropy of modes under about 100 cm⁻¹ is damped by Grimme's formula. All the methods share these terms.", "rates": "Transition-state theory from the free reactants over each saddle, with Eckart's tunnelling. That is in series with their meeting, as hard spheres 5 Å across, and with the products' parting, by detailed balance with such a meeting (or for a single product, with its falling apart at kT/h). They're forward rates, in the limit of high pressure, with any complex in a steady state. An error of 10 kJ/mol changes one eightfold at 300 °C. The shared entropies' error can be tenfold too, and isn't in the spread."}, "known_errors": ["Against measurements on small molecules, ωB97M-V missed three of our five marks. Its reaction enthalpies are off by 7 kJ/mol on average (8%) in 27 cases with no transition metal, which passed, and by 20 (24%) in 14 with one, which missed. Its 16 rates of abstraction are off threefold on average, which passed. Its 12 other rates are off twentyfold, and their changes between like cases by 106%, which missed. The worst are its only two of transition metals: Ti(NMe2)4 with NH3 is ten million times too slow, for no known reason, and Fe(CO)4 with H2, which changes spin, 20,000 times too fast. Its 20 activation energies are off by 7 kJ/mol (42%), which missed. In that order CCSD(T), which lacks that Ti case, is off by 6%, 16%, elevenfold, eightfold and 21%. Four more cases have no calculated rate. Nearly all the rates are of silanes and germanes, and none is of Mo, W, Ru, Rh or Ir, nor of an exchange between centres, a silylation, an addition to an oxo or a transfer of O.", "In 47 random cases with a rate, most of them small, a separate search from other random starts gave one over ten times higher in 1 (2%), by 300,000 times, and over ten times lower in 2.", "DFT refines only the potential's lowest saddle for a stage, unless that fails. "], "molecules": {"In(CH3)3": {"spin": "singlet", "reacting_bonds": ["C–H 1.10 Å, order 0.95"], "charges_e": ["In +0.60", "C -0.31"], "dipole_D": 0.01, "symmetry_number": 6}, "CH3": {"spin": "doublet", "dipole_D": 0.0, "symmetry_number": 6}, "In(CH2)(CH3)2": {"spin": "doublet", "charges_e": ["In +0.58"], "dipole_D": 0.05, "symmetry_number": 2}, "CH4": {"spin": "singlet", "reacting_bonds": ["C–H 1.10 Å, order 1.00"], "dipole_D": 0.0, "symmetry_number": 12}}, "reaction_enthalpy_at_298_K_kJ_mol": {"ωB97M-V": -19.9, "PW6B95-D3(BJ)": -21.5, "PBE0-D3(BJ)": -19.2, "r²SCAN-D4": -18.4, "CCSD(T)": -18.9, "range": "3.1 kJ/mol, 16% of their mean size", "signs": "agree"}, "of_which_zero_point_kJ_mol": 6.4, "reaction_entropy_at_298_K_J_mol_K": -3.5, "ωB97M-V_reaction_free_energy_at_1_bar_kJ_mol": {"100 °C": -18.9, "200 °C": -18.9, "300 °C": -18.8, "400 °C": -18.8}, "paths": [{"whole_spin": "doublet", "tries": 208, "path": "The lowest found. A lower one may exist.", "stages": [{"saddle_between": "the reactants' complex and the products' complex, by descents on the potential, whose saddle is like this one", "imaginary_mode_cm-1": "1758i", "enthalpy_over_the_free_reactants_at_298_K_kJ_mol": {"ωB97M-V": 50.4, "PW6B95-D3(BJ)": 39.5, "PBE0-D3(BJ)": 34.6, "r²SCAN-D4": 35.0, "CCSD(T)": 49.8, "range": "15.8 kJ/mol, 38% of their mean size", "signs": "agree"}, "of_which_zero_point_kJ_mol": -1.2, "entropy_at_298_K_J_mol_K": -131.1, "parting": ["C–H 1.30 Å, order 0.56"], "forming": ["C–H 1.40 Å, order 0.49"], "charge_on_the_first_reactants_atoms_e": 0.01, "spin_on_them": 0.48, "structure_Å": "In 0.00 0.00 0.00; C -1.57 -1.46 0.24; H -2.52 -0.96 0.50; H -1.73 -2.04 -0.68; H -1.33 -2.15 1.06; C 0.56 1.25 1.66; H 0.97 0.64 2.48; H -0.31 1.79 2.05; H 1.32 2.00 1.37; C 0.93 0.27 -1.90; H 0.89 -0.58 -2.61; H 0.22 1.18 -2.51; H 1.94 0.72 -1.90; C -0.47 2.15 -3.24; H -0.45 3.04 -2.60; H 0.09 2.27 -4.18; H -1.47 1.73 -3.38"}], "lowest_complexes_found": [{"what": "the reactants' complex", "enthalpy_over_the_free_reactants_at_298_K_kJ_mol": {"ωB97M-V": -19.0, "PW6B95-D3(BJ)": -18.3, "PBE0-D3(BJ)": -19.2, "r²SCAN-D4": -21.6, "range": "3.3 kJ/mol, 17% of their mean size", "signs": "agree"}, "entropy_at_298_K_J_mol_K": -118.8, "parting": ["C–H 1.10 Å, order 0.95"], "forming": ["C–H 3.58 Å, order 0.00"], "other_bonds_between_the_two": ["In–C 2.76 Å, order 0.26"], "charge_on_the_first_reactants_atoms_e": -0.13, "spin_on_them": 0.14}]}], "rates": {"°C": [100, 200, 300, 400], "log10_rate_constant_cm3_per_molecule_and_s": {"ωB97M-V": [-19.3, -18.2, -17.3, -16.6], "PW6B95-D3(BJ)": [-17.9, -17.0, -16.3, -15.8], "PBE0-D3(BJ)": [-17.2, -16.5, -15.9, -15.4], "r²SCAN-D4": [-17.3, -16.5, -15.9, -15.4], "CCSD(T)": [-19.3, -18.1, -17.3, -16.6], "range": [2.1, 1.7, 1.4, 1.2]}, "ωB97M-V_log10_chance_per_collision": [-10.1, -9.0, -8.2, -7.5], "ωB97M-V_limited_at_300_°C_by": "a saddle", "ωB97M-V_tunnelling_factor_at_the_highest_saddle": [11.0, 4.0, 2.5, 1.9]}, "run_times": ["search over shapes, conformers and spins, with the learned potential OrbMol-v2, 4 runs (4 to 13 atoms): 9 to 28 s each on 4 vCPUs (AMD EPYC, Intel Xeon).", "ωB97X-D3(BJ) relaxations and vibrations, and single points in four functionals, in PySCF, 4 runs (4 to 13 atoms): 15 to 633 s each on 4 vCPUs (AMD EPYC).", "search for a reaction's path, with the learned potential OrbMol-v2, 2 runs (17 atoms): 202 to 220 s each on 16 vCPUs (Intel Xeon).", "ωB97X-D3(BJ) saddle search and vibrations, and single points in four functionals, in PySCF (17 atoms): 640 s on 8 vCPUs (AMD EPYC).", "ωB97X-D3(BJ) relaxation of a complex, its vibrations, and single points in four functionals, in PySCF (17 atoms): 651 s on 8 vCPUs (AMD EPYC).", "CCSD(T) in a triple-zeta basis, and MP2 in that and a quadruple-zeta one, in PySCF (17 atoms): 7,182 s on 32 vCPUs (Intel Xeon).", "CCSD(T) in a triple-zeta basis, and MP2 in that and a quadruple-zeta one, in PySCF (13 atoms): 517 s on 8 vCPUs (AMD EPYC).", "CCSD(T) in a triple-zeta basis, and MP2 in that and a quadruple-zeta one, in PySCF, 2 runs (4 to 5 atoms): 7 to 11 s each on 4 vCPUs (AMD EPYC).", "CCSD(T) in a triple-zeta basis, and MP2 in that and a quadruple-zeta one, in PySCF (12 atoms): 2,367 s on 16 vCPUs (AMD EPYC)."]}